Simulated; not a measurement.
{"material": "Fm-3m Ir₂P(110) on Fd-3m La₂Zr₂O₇(110)", "family": "metals on semiconductors and insulators", "design": {"substrate": "La2Zr2O7", "film": "Ir2P", "fit": 1}, "method": "One abrupt interface between two stoichiometric slabs in vacuum, at 0 K, with the film strained to the substrate. Indices are on the axes of each space group's standard setting. Each crystal was relaxed beforehand in r²SCAN+rVV10 in VASP. The learned potential PET-MAD ranked its faces and endings, and with D3 chose the arrangement, and but for magnetic metals and some other magnets set the film's thinning and inner displacements and each slab's far face, which DFT holds as they are. r²SCAN+rVV10 in our DFT code (PAW, 480 eV, dipole correction) relaxed up to 6 Å on each side of the interface, and the same atoms of each slab alone, for up to three pairs of endings. The values are those of the pair with the highest work of separation less the cost of its two cuts, which is the potential's less what the bare slabs gain in DFT. Band edges are those of the unstrained bulk crystals in HSE06, plus any spin–orbit shift from r²SCAN in VASP, lined up by the atoms' potentials in each slab's middle, and followed to the interface along any field there.", "check_against_measurements": {"summary": "The barriers were compared with published measurements on 249 pairs, whatever face was measured and with a pair's two barriers related by its measured gap, and were 0.45 eV off for electrons and 0.53 for holes (root mean square), with the largest misses on wide gaps. Their differences between two substrates under one metal beat predicting none, though for electrons only narrowly without the gaps of over 5 eV, but those between two metals on one substrate didn't: they were 0.44 eV off against 0.38, though 70% of those measured at 0.2 eV or more had the right sign. The works were compared with those of 62 pairs, mostly from liquid drops on ceramics or glass and then raised by 28% (the median by which the solid metals' calculated surface energies exceed their liquids' measured surface tensions), and were 0.76 J/m² too high on average, most of all on nitrides, SiC and diamond, and their differences were worse than predicting none (1.04 against 0.54 J/m²). The dipole is unchecked. Where two metals' barriers were calculated to differ by 0.65 eV or more, the measured difference was typically a third of that, so a ranking of metals is the calculation's, and may not hold in real contacts. The 25 electron barriers that were calculated at 0.6 eV or less, with 1.5 eV or more for holes, were 0.5 eV too low on average. About a fifth of the library was added after this comparison: most of its magnets, ordered alloys and semimetals, every crystal of over 24 atoms, and those with Pr, Nd or a noble gas. Eleven electron barriers with those metals, seven of them Cr's, were then 0.77 eV off, or 0.43 without Cr on BN, which was 2.2 eV too low. Three more were stopped unfinished.", "properties": {"electron barrier": {"bar": "missed, with an error in a change of substrate of 0.63 eV, against a bar of 0.40 and 1.31 for predicting no change", "least_change_taken_as_resolved": "0.65 eV"}, "hole barrier": {"bar": "missed, with an error in a change of substrate of 0.80 eV, against a bar of 0.40 and 1.71 for predicting no change", "least_change_taken_as_resolved": "0.8 eV"}}, "failed": {"a barrier's change between two metals on one substrate": "an error of 0.44 eV, against a bar of 0.40 and 0.38 for predicting no change", "work of separation": "an error in a change of 1.04 J/m², against a bar of 0.45 and 0.54 for predicting no change"}}, "known_limit": "Against measurements of liquid metals on crystals with a gap, this method's works of separation did worse than predicting no change. They are those of ideal, clean faces, and can be many times the measured ones, above all on diamond, SiC and nitrides. Our DFT code often warns that a k-mesh, which is shifted off Γ, lacks the crystal's symmetry. For 107 bulk crystals with that warning, the HSE06 gaps were within 0.1 eV of VASP's. Its effect on the slabs is untested.", "warnings": ["Nothing tests how far the two crystals would react in time, or whether this interface could be grown. Other faces, endings or oxygen contents can give very different values."], "caution": "Some of these results are doubtful; see the notes after them.", "substrate": {"formula": "La2Zr2O7", "space_group": "Fd-3m", "lattice_lengths_A": [10.784, 10.784, 10.784], "face": "(110)", "cells_in_the_ending": 1, "outer_planes_before_relaxing": "O₂, LaZr at 0.3 Å, O₂ at 0.7 Å, La₂Zr₂O₆ at 2.2 Å (the cut goes through a plane of O₄, and leaves it partly filled, with O₂)", "on_the_relaxed_bare_face": "each element's outermost atom lies at a depth of 0.0 Å for O, 0.2 Å for La and 0.3 Å for Zr", "hse06_gap_eV": 5.55, "r2scan_rvv10_gap_without_spin_orbit_coupling_eV": 4.49, "spin_orbit_coupling_included": true, "bare_ionisation_energy_eV": 6.65, "bare_electron_affinity_eV": 1.1}, "film": {"formula": "Ir2P", "space_group": "Fm-3m", "lattice_lengths_A": [5.531, 5.531, 5.531], "face": "(110)", "cells_in_the_ending": 1, "outer_planes_before_relaxing": "Ir₂P, Ir₂P at 2.0 Å", "on_the_relaxed_bare_face": "each element's outermost atom lies at a depth of 0.0 Å for P and 0.0 Å for Ir", "note": "The lattice lengths are the unstrained crystal's, and the bare levels the strained film's.", "bare_work_function_eV": 5.14}, "fit": "4 cells of Ir₂P(110) on 1 of La₂Zr₂O₇(110), with [1-10] along [1-10], in 82.2 Å² and 182 atoms; the film is strained by −2.5% and −2.5% in the plane and +2.7% along its normal", "values": {"electron_barrier_eV": 2.29, "hole_barrier_eV": 3.25, "work_of_separation_J_per_m2": 1.05, "shortest_distance_across_A": 2.07, "interface_dipole_eV": 1.75}, "standard_errors": {}, "definitions": {"electron_barrier_eV": "The substrate's conduction edge less the Fermi level.", "hole_barrier_eV": "The Fermi level less the substrate's valence edge.", "work_of_separation_J_per_m2": "The energy to part the interface into two relaxed slabs, with the film still strained.", "shortest_distance_across_A": "The shortest distance between an atom of the substrate and one of the film.", "interface_dipole_eV": "How far joining raises the film's levels against the substrate's, from where a common vacuum level puts them."}, "search": ["the learned potential PET-MAD, with D3's dispersion, relaxed 32 placings, and has a work of separation of 1.09 J/m² for this one", "La₂Zr₂O₇ ends, before relaxing and in one cell of its face, in O₂, LaZr at 0.3 Å, O₂ at 0.7 Å, La₂Zr₂O₆ at 2.2 Å (the cut goes through a plane of O₄, and leaves it partly filled, with O₂)", "Ir₂P ends, before relaxing and in one cell of its face, in Ir₂P, Ir₂P at 2.0 Å"], "other_endings": [], "bonding": "shortest distance across 2.07 Å (Ir–O, the film's atom first); contacts within 1.17 times their covalent radii and 0.7 Å of both atoms' shortest: Ir–O 4.9 per nm² at 2.07–2.21 Å, P–La 2.4 per nm² at 3.42–3.58 Å", "structure": {"cell_A": [[7.625, 0.0, 0.0], [0.0, 10.784, 0.0], [0.0, 0.0, 44.8]], "symbols": "O O La Zr O O La La Zr Zr O O O O O O O O O O La La Zr Zr O O O O La La Zr Zr O O O O O O O O O O La La Zr Zr O O O O La La Zr Zr O O O O O O O O O O La La Zr Zr O O O O La La Zr Zr O O O O O O O O O O La La Zr Zr O O O O La La Zr Zr O O O O O O O O La Zr O O Ir Ir P Ir Ir P Ir Ir P Ir Ir P Ir Ir P Ir Ir P Ir Ir P Ir Ir P Ir Ir P Ir Ir P Ir Ir P Ir Ir P Ir Ir P Ir Ir P Ir Ir P Ir Ir P Ir Ir P Ir Ir P Ir Ir P Ir Ir P Ir Ir P Ir Ir P Ir Ir P Ir Ir P", "substrate_atoms": 110, "positions_from_the_learned_potential_A": [[5.93, 8.13, 6.76], [1.7, 8.14, 6.75], [3.81, 9.62, 6.98], [7.62, 9.26, 7.08], [1.49, 0.01, 7.31], [6.13, 0.01, 7.3], [1.93, 6.74, 8.76], [5.7, 6.74, 8.75], [1.81, 1.2, 8.92], [5.82, 1.2, 8.92], [3.81, 8.34, 8.79], [0.0, 5.55, 8.9], [0.0, 2.13, 8.85], [3.81, 0.68, 8.63], [0.0, 8.57, 8.91], [3.81, 5.23, 8.84], [1.6, 10.75, 10.44], [2.25, 2.71, 10.3], [5.37, 2.71, 10.29], [6.03, 10.75, 10.45], [7.62, 4.05, 10.6], [3.81, 9.31, 10.83], [7.62, 9.36, 10.82], [3.81, 4.12, 10.6], [6.03, 8.11, 11.08], [5.38, 5.39, 11.11], [2.24, 5.39, 11.11], [1.6, 8.11, 11.09], [5.72, 1.35, 12.64], [1.91, 1.35, 12.64], [5.72, 6.74, 12.64], [1.91, 6.74, 12.64], [0.0, 2.7, 12.64], [3.81, 0.0, 12.64], [3.81, 7.63, 12.64], [0.0, 5.85, 12.64], [3.81, 3.16, 12.64], [0.0, 10.32, 12.64], [5.39, 5.39, 14.22], [6.05, 8.09, 14.22], [1.58, 8.09, 14.22], [2.23, 5.39, 14.22], [3.81, 9.44, 14.55], [0.0, 4.04, 14.55], [3.81, 4.04, 14.55], [0.0, 9.44, 14.55], [2.23, 2.7, 14.88], [1.58, 0.0, 14.88], [6.05, 0.0, 14.88], [5.39, 2.7, 14.88], [1.91, 6.74, 16.46], [5.72, 6.74, 16.46], [1.91, 1.35, 16.46], [5.72, 1.35, 16.46], [3.81, 8.09, 16.46], [0.0, 5.39, 16.46], [0.0, 2.23, 16.46], [3.81, 0.46, 16.46], [0.0, 8.55, 16.46], [3.81, 4.93, 16.46], [1.58, 0.0, 18.04], [2.23, 2.7, 18.04], [5.39, 2.7, 18.04], [6.05, 0.0, 18.04], [0.0, 4.04, 18.36], [3.81, 9.44, 18.36], [0.0, 9.44, 18.36], [3.81, 4.04, 18.36], [6.05, 8.09, 18.69], [5.39, 5.39, 18.69], [2.23, 5.39, 18.69], [1.58, 8.09, 18.69], [5.72, 1.35, 20.27], [1.91, 1.35, 20.27], [5.72, 6.74, 20.27], [1.91, 6.74, 20.27], [0.0, 2.7, 20.27], [3.81, 0.0, 20.27], [3.81, 7.63, 20.27], [0.0, 5.85, 20.27], [3.81, 3.16, 20.27], [0.0, 10.32, 20.27], [5.38, 5.37, 21.79], [6.05, 8.09, 21.84], [1.58, 8.1, 21.84], [2.24, 5.37, 21.79], [3.81, 9.3, 22.07], [7.62, 4.06, 22.28], [3.81, 4.11, 22.27], [7.62, 9.37, 22.16], [2.25, 2.71, 22.62], [1.62, 10.77, 22.51], [6.01, 10.77, 22.51], [5.38, 2.72, 22.62], [1.95, 6.68, 24.1], [5.66, 6.66, 24.12], [1.83, 1.27, 24.0], [5.8, 1.27, 24.0], [3.82, 8.2, 24.01], [7.62, 5.54, 23.95], [0.0, 2.15, 24.07], [3.82, 0.76, 24.29], [0.01, 8.76, 24.08], [3.81, 5.17, 24.04], [1.52, 0.12, 25.74], [6.11, 0.12, 25.74], [3.82, 9.63, 25.88], [0.0, 9.37, 26.04], [5.87, 8.19, 25.97], [1.76, 8.18, 25.97], [3.82, 8.2, 38.01], [0.01, 0.19, 38.01], [1.91, 9.59, 38.05], [1.91, 0.14, 36.03], [1.91, 8.25, 36.03], [0.01, 1.5, 36.06], [0.01, 8.23, 34.05], [3.82, 0.16, 34.04], [1.91, 9.59, 34.03], [1.92, 0.14, 32.01], [1.92, 8.26, 32.03], [0.01, 1.48, 32.06], [0.01, 8.23, 30.06], [0.0, 0.16, 30.02], [1.91, 9.6, 29.94], [1.84, 0.18, 27.9], [1.88, 8.21, 28.0], [0.01, 1.63, 28.1], [3.82, 2.81, 38.01], [0.01, 5.58, 38.01], [1.91, 4.2, 38.05], [1.91, 5.53, 36.03], [1.91, 2.86, 36.03], [0.01, 6.89, 36.06], [0.01, 2.84, 34.05], [3.82, 5.55, 34.04], [1.91, 4.2, 34.03], [1.91, 5.54, 32.07], [1.91, 2.85, 32.06], [0.01, 6.92, 32.07], [0.01, 2.84, 30.1], [0.01, 5.54, 30.12], [1.93, 4.19, 30.08], [1.92, 5.48, 28.13], [1.94, 2.9, 28.11], [0.0, 6.78, 28.15], [0.0, 8.2, 38.01], [3.82, 0.19, 38.01], [5.72, 9.59, 38.05], [5.72, 0.14, 36.03], [5.73, 8.25, 36.03], [3.82, 1.5, 36.06], [3.82, 8.23, 34.05], [0.0, 0.16, 34.04], [5.72, 9.59, 34.03], [5.71, 0.14, 32.01], [5.72, 8.26, 32.03], [3.82, 1.49, 32.05], [3.82, 8.24, 30.02], [3.82, 0.16, 29.94], [5.73, 9.6, 29.94], [5.79, 0.18, 27.9], [5.76, 8.21, 28.0], [3.82, 1.53, 28.02], [0.0, 2.81, 38.01], [3.82, 5.58, 38.01], [5.72, 4.2, 38.05], [5.72, 5.53, 36.03], [5.73, 2.86, 36.03], [3.82, 6.89, 36.06], [3.82, 2.84, 34.05], [0.0, 5.55, 34.04], [5.72, 4.2, 34.03], [5.72, 5.54, 32.07], [5.73, 2.85, 32.06], [3.82, 6.92, 32.07], [3.82, 2.82, 30.09], [3.82, 5.55, 30.11], [5.71, 4.19, 30.08], [5.71, 5.48, 28.13], [5.7, 2.9, 28.11], [3.82, 6.83, 28.11]], "relaxed_positions_A": [[5.93, 8.13, 6.76], [1.7, 8.14, 6.75], [3.81, 9.62, 6.98], [7.62, 9.26, 7.08], [1.49, 0.01, 7.31], [6.13, 0.01, 7.3], [1.93, 6.74, 8.76], [5.7, 6.74, 8.75], [1.81, 1.2, 8.92], [5.82, 1.2, 8.92], [3.81, 8.34, 8.79], [0.0, 5.55, 8.9], [0.0, 2.13, 8.85], [3.81, 0.68, 8.63], [0.0, 8.57, 8.91], [3.81, 5.23, 8.84], [1.6, 10.75, 10.44], [2.25, 2.71, 10.3], [5.37, 2.71, 10.29], [6.03, 10.75, 10.45], [7.62, 4.05, 10.6], [3.81, 9.31, 10.83], [7.62, 9.36, 10.82], [3.81, 4.12, 10.6], [6.03, 8.11, 11.08], [5.38, 5.39, 11.11], [2.24, 5.39, 11.11], [1.6, 8.11, 11.09], [5.72, 1.35, 12.64], [1.91, 1.35, 12.64], [5.72, 6.74, 12.64], [1.91, 6.74, 12.64], [0.0, 2.7, 12.64], [3.81, 0.0, 12.64], [3.81, 7.63, 12.64], [0.0, 5.85, 12.64], [3.81, 3.16, 12.64], [0.0, 10.32, 12.64], [5.39, 5.39, 14.22], [6.05, 8.09, 14.22], [1.58, 8.09, 14.22], [2.23, 5.39, 14.22], [3.81, 9.44, 14.55], [0.0, 4.04, 14.55], [3.81, 4.04, 14.55], [0.0, 9.44, 14.55], [2.23, 2.7, 14.88], [1.58, 0.0, 14.88], [6.05, 0.0, 14.88], [5.39, 2.7, 14.88], [1.91, 6.74, 16.46], [5.72, 6.74, 16.46], [1.91, 1.35, 16.46], [5.72, 1.35, 16.46], [3.81, 8.09, 16.46], [0.0, 5.39, 16.46], [0.0, 2.23, 16.46], [3.81, 0.46, 16.46], [0.0, 8.55, 16.46], [3.81, 4.93, 16.46], [1.58, 0.0, 18.04], [2.23, 2.7, 18.04], [5.39, 2.7, 18.04], [6.05, 0.0, 18.04], [0.0, 4.04, 18.36], [3.81, 9.44, 18.36], [0.0, 9.44, 18.36], [3.81, 4.04, 18.36], [6.05, 8.09, 18.69], [5.39, 5.39, 18.69], [2.23, 5.39, 18.69], [1.58, 8.09, 18.69], [5.72, 1.35, 20.27], [1.91, 1.35, 20.27], [5.72, 6.74, 20.27], [1.91, 6.74, 20.27], [0.0, 2.7, 20.27], [3.81, 0.0, 20.27], [3.81, 7.63, 20.27], [0.0, 5.85, 20.27], [3.81, 3.16, 20.27], [0.0, 10.32, 20.27], [5.39, 5.38, 21.8], [6.05, 8.09, 21.84], [1.58, 8.09, 21.84], [2.24, 5.38, 21.8], [3.81, 9.33, 22.09], [7.63, 4.05, 22.29], [3.81, 4.11, 22.28], [7.63, 9.36, 22.16], [2.24, 2.71, 22.61], [1.62, 10.77, 22.51], [6.01, 10.77, 22.51], [5.38, 2.71, 22.61], [1.95, 6.68, 24.09], [5.68, 6.68, 24.09], [1.83, 1.26, 23.99], [5.8, 1.27, 23.99], [3.81, 8.19, 24.01], [7.63, 5.52, 23.98], [0.0, 2.14, 24.07], [3.81, 0.71, 24.25], [0.0, 8.72, 24.07], [3.81, 5.16, 24.05], [1.5, 0.1, 25.72], [6.13, 0.1, 25.72], [3.82, 9.62, 25.88], [0.0, 9.35, 26.02], [5.87, 8.19, 25.98], [1.76, 8.19, 25.98], [3.82, 8.2, 38.07], [0.0, 0.18, 38.07], [1.91, 9.58, 38.11], [1.91, 0.13, 36.09], [1.91, 8.24, 36.09], [0.01, 1.49, 36.12], [0.0, 8.22, 34.11], [3.82, 0.15, 34.1], [1.91, 9.58, 34.09], [1.93, 0.14, 32.04], [1.92, 8.25, 32.08], [0.0, 1.46, 32.09], [0.0, 8.22, 30.09], [0.0, 0.15, 30.04], [1.91, 9.6, 29.98], [1.85, 0.16, 27.9], [1.88, 8.22, 28.04], [0.0, 1.58, 28.15], [3.82, 2.8, 38.07], [0.0, 5.57, 38.07], [1.91, 4.19, 38.11], [1.91, 5.52, 36.09], [1.91, 2.85, 36.09], [0.01, 6.89, 36.12], [0.0, 2.83, 34.11], [3.82, 5.54, 34.1], [1.91, 4.19, 34.09], [1.91, 5.53, 32.12], [1.91, 2.84, 32.11], [0.0, 6.91, 32.1], [0.0, 2.83, 30.12], [0.0, 5.53, 30.14], [1.92, 4.18, 30.16], [1.92, 5.47, 28.15], [1.94, 2.9, 28.15], [0.0, 6.81, 28.2], [0.0, 8.2, 38.07], [3.82, 0.18, 38.07], [5.72, 9.58, 38.11], [5.72, 0.13, 36.09], [5.72, 8.24, 36.09], [3.82, 1.49, 36.12], [3.82, 8.22, 34.11], [0.0, 0.15, 34.1], [5.72, 9.58, 34.09], [5.7, 0.14, 32.04], [5.71, 8.25, 32.08], [3.82, 1.48, 32.08], [3.82, 8.22, 30.05], [3.82, 0.15, 29.94], [5.72, 9.6, 29.98], [5.79, 0.16, 27.9], [5.75, 8.22, 28.04], [3.82, 1.5, 28.03], [0.0, 2.8, 38.07], [3.82, 5.57, 38.07], [5.72, 4.19, 38.11], [5.72, 5.52, 36.09], [5.72, 2.85, 36.09], [3.82, 6.89, 36.12], [3.82, 2.83, 34.11], [0.0, 5.54, 34.1], [5.72, 4.19, 34.09], [5.72, 5.53, 32.12], [5.73, 2.84, 32.11], [3.82, 6.91, 32.09], [3.82, 2.82, 30.13], [3.82, 5.54, 30.13], [5.71, 4.18, 30.16], [5.71, 5.47, 28.15], [5.69, 2.9, 28.15], [3.82, 6.85, 28.14]], "largest_force_eV_per_A": 0.057}, "notes_on_the_results": {"warnings": ["La₂Zr₂O₇'s bare levels, and so the dipole, are those of its partly filled plane, and may be far from a real surface's. So may the line-up, where the crystals hardly bond."]}, "run_times": ["structure search with the learned potential PET-MAD and D3 (182 atoms): 547 s on 16 vCPUs (AMD EPYC).", "r²SCAN+rVV10 potentials and edges of a bulk crystal in our DFT code (22 atoms): 9 s on 16 vCPUs (AMD EPYC).", "HSE06 band edges of a bulk crystal in our DFT code (22 atoms): 13 s on 60 vCPUs (AMD EPYC).", "r²SCAN+rVV10 relaxation of a slab in our DFT code, 3 runs (72 to 182 atoms): 79 to 356 s each on 16 vCPUs (AMD EPYC, Intel Xeon).", "r²SCAN+rVV10 single point of a slab in our DFT code (182 atoms): 260 s on 60 vCPUs (AMD EPYC).", "r²SCAN+rVV10 single point of a slab in our DFT code, 2 runs (72 to 110 atoms): 114 to 224 s each on 16 vCPUs (Intel Xeon)."]}